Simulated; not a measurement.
{"formula": "Gd2IrO6", "space_group": "P2_12_12_1", "property": "magnetic ground state among collinear orders", "method": {"name": "r²SCAN", "program": "dft", "known_error": "On compounds whose moments are Gd's in our tests, it told rightly whether a magnet has a net moment or is an antiferromagnet in 74 of 88, and gave a net moment to 14 of the 68 antiferromagnets. Its competing phases and elements may have used one too. Put on one zero, their energies agreed within 0.13 meV per atom in nine of ten, but about one magnetic run in fifty ended in another state."}, "notes": ["The moments are spins alone, and a site's is that within a sphere whose radius is about 0.4 of its atom's shortest bond. That holds only a third to three quarters of a 4d or 5d ion's spin.", "A label such as Gd1 counts that element's sites, in the structure's order.", "The values with spin–orbit coupling rest on a further run, with no atom moved and the spins started along c. All the others leave it out.", "With spin–orbit coupling a gap in r²SCAN is usually too narrow, so it needn't be nearer the real one than the gap without.", "The magnetic orders were compared without spin–orbit coupling, which is strong on Ir, and can change which is lowest."], "caution": "Some of these results are doubtful; see the notes after them.", "structure": {"cell": {"a": 5.303, "b": 9.189, "c": 9.9}, "sites": [["Gd", "4a", 0.0232, 0.1022, 0.4652], ["Gd", "4a", 0.0379, 0.2183, 0.8689], ["Ir", "4a", 0.0447, 0.4962, 0.3534], ["O", "4a", 0.0703, 0.8477, 0.0232], ["O", "4a", 0.1597, 0.941, 0.2928], ["O", "4a", 0.1763, 0.6338, 0.8185], ["O", "4a", 0.1846, 0.6404, 0.2374], ["O", "4a", 0.2303, 0.1122, 0.0705], ["O", "4a", 0.2499, 0.589, 0.4956]], "relaxed_in": "r²SCAN", "starting_structure": "a guess, made by putting other elements into another crystal's structure, and relaxing or resizing it with learned potentials"}, "values": {"magnetic_order": "antiferromagnetic", "kind_of_order_is_decided_in_this_method": true, "net_moment_μB_per_formula_unit": 0.0, "site_moments_μB": {"Gd1": [6.85, -6.85], "Gd2": [6.86, -6.86], "Ir": [1.09, -1.09], "O1": [0.15, -0.15], "O2": [0.26, -0.26], "O3": [0.15, -0.15], "O4": [0.22, -0.22], "O5": [0.12, -0.12], "O6": [0.09, -0.09]}, "with_spin_orbit": {"sizes_of_spin_moments_μB": {"Gd": 6.82, "Ir": 1.03, "O": {"from": 0.09, "to": 0.25}}}, "without_it_on_the_same_k_points": {"sizes_of_spin_moments_μB": {"Gd": 6.86, "Ir": 1.09, "O": {"from": 0.09, "to": 0.26}}}, "list_of_orders": [{"order": "the ground state's order (spins opposed in all of the Ir–Ir pairs at 5.05 Å and all at 5.31 Å)", "energy_meV_per_magnetic_atom": -15.9}, {"order": "spins opposed in all of the Ir–Ir pairs at 5.05 Å, none at 5.31 Å and none of the Gd1–Gd1 pairs at 3.86 Å", "energy_meV_per_magnetic_atom": -12.8}, {"order": "spins opposed in all of the Ir–Ir pairs at 5.05 Å, none at 5.31 Å and all of the Gd1–Gd1 pairs at 3.86 Å", "energy_meV_per_magnetic_atom": -12.1}, {"order": "Gd opposed to Ir", "energy_meV_per_magnetic_atom": -2.9}, {"order": "parallel spins", "energy_meV_per_magnetic_atom": 0}]}, "ground_state": {"method": "r²SCAN", "program": "dft", "energy_above_hull_meV_per_atom": 0}, "notes_on_the_results": {"notes": ["By their coarse meshes of k-points, the list's energies can be several meV off.", "Ir spins are opposed in all of the Ir–Ir pairs at 5.05 Å and in all at 5.30 Å. Gd spins are opposed in half of the Gd2–Gd2 pairs at 3.76 Å and in half of the Gd1–Gd1 pairs at 3.86 Å.", "This is the lowest state found from 76 collinear starts. The list's distances and energies, per Gd or Ir atom, are from rougher runs with fewer k-points, on the structure relaxed from parallel spins. With the two compared states relaxed and with the full k-points, this state lies 16.8 meV per Gd or Ir atom below parallel spins. The list leaves out further states, from −8.2 up.", "The ground state's band edges weren't searched for again with spin–orbit coupling, so its gap with that may be too wide.", "Without a U, the gap in r²SCAN of a compound with moments on an open d shell can be several times too narrow."]}}